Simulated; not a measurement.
{"title": "Diffusion of Rh through TiN, as an interstitial", "series": ["Guests in TiN, between the sites", "Rh in conducting nitrides, between the sites"], "method": "Plane-wave PAW DFT in our DFT code, in a neutral periodic cell of the ideal crystal, of fixed size, at 0 K, with no zero-point energy or spin–orbit coupling. The learned potential PET-OMat-S 1.0 proposed starting structures, and gives none of the values. r²SCAN relaxed them with quicker settings: a 2×2×2 k-mesh, a smearing of 0.2 eV, coarser grids, larger cores for a host's late metals, and plane waves that fade out around 390 eV. r²SCAN's energies are single points at those structures, on a 6×6×6 mesh (interpolated from a coarser one) with that cutoff at 510 eV and a search for lower electronic and magnetic states, and are extrapolated from a smearing of 0.1 eV to none. PBEsol, RPBE and optB86b-vdW gave single points on the coarse mesh, with spin only where r²SCAN has moments and with those structures stretched to each one's own lattice, and take r²SCAN's correction for the mesh.", "search": "The potential found 5 forms and tried 32 paths between them. r²SCAN then made 12 relaxations, screened the saddles that could matter by single points, and made 12 climbing-image elastic bands, from bent starts. No saddle's vibrations were calculated. The search lets the guest push out a host atom that stays near, but adds no other defect to the ideal crystal. This is diffusion through the perfect lattice, while in a real film grain boundaries are often much faster.", "definitions": "The migration barrier is the highest saddle of the lowest path found on which the guest can travel without end, over the defect's lowest form. The highest saddle over the guest's own element is the solution energy plus the barrier. The guest comes from face-centred cubic Rh. A relaxation volume is by how much the defect would swell a free crystal, and directions are on the conventional cell's three axes.", "known_errors": "Interstitials' barriers in compounds haven't been checked against measurements. In tests, a final mesh 1.6 times as dense moved 9 barriers by 0.01 eV on average (0.4% of their size, and 0.03 eV at most), and 21 vacancies' formation energies by 0.03 eV on average (1.4% of their size, and 0.13 eV at most). Cells of twice the size moved 14 barriers by 0.09 eV on average (3.0% of their size, and 0.39 eV at most), and 12 vacancies' formation energies by 0.07 eV on average (2.3% of their size, and 0.29 eV at most). VASP in our DFT code's place moved 7 barriers by 0.01 eV on average (0.3% of their size, and 0.02 eV at most), and 4 vacancies' formation energies by 0.01 eV on average (0.3% of their size, and 0.02 eV at most). The search can miss a lower path or form. Of 53 routes that a test searched again, twice as hard and with other potentials, 4 ended with a saddle or a resting form over 0.1 eV lower, and 2 with one that much higher, by up to 23% of the barrier. ", "host": {"name": "TiN", "structure": "rock salt", "space_group": "Fm-3m (225)", "r²SCAN lattice constants, Å": [4.232, 4.232, 4.232], "r²SCAN bulk modulus, GPa": 296, "supercell": "128 sites, at least 11.97 Å from their images", "formation energy, eV per atom": {"r²SCAN": -1.95, "PBEsol": -1.93, "RPBE": -1.52, "optB86b-vdW": -1.94}, "r²SCAN mean Bader charges, e": {"Ti": 1.83, "N": -1.83}, "r²SCAN chemical potentials, in eV from the pure elements'": {"Ti-rich (where N vacancies cost nothing)": {"Ti": -0.89, "N": -3.01}, "N-rich (where Ti vacancies cost nothing)": {"Ti": -3.11, "N": -0.8}}}, "values": {"migration barrier, eV": {"r²SCAN": 0.49, "PBEsol": 0.54, "RPBE": 0.51, "optB86b-vdW": 0.5}, "solution energy, eV": {"r²SCAN": 9.43, "PBEsol": 9.55, "RPBE": 8.82, "optB86b-vdW": 9.37}, "highest saddle over the guest's own element, eV": {"r²SCAN": 9.92, "PBEsol": 10.09, "RPBE": 9.33, "optB86b-vdW": 9.86}, "directions": "That barrier is for travel in all three dimensions.", "agreement": "r²SCAN, PBEsol, RPBE and optB86b-vdW put the migration barrier from 0.49 to 0.54 eV, a spread of 10% of r²SCAN's value."}, "rates": {"about": "Each is log₁₀ of a rate in s⁻¹, as ν exp(−E/kT) with that functional's energy. ν is 2.6 THz, the frequency in a sine-shaped well of the limiting hop's r²SCAN height, length and mass. That leaves out the entropy and the number of equivalent hops, which can add two or more decades, and an error of 0.1 eV is 0.75 decades at 400 °C.", "one interstitial's passages over the highest saddle": {"100 °C": {"r²SCAN": 5.8, "PBEsol": 5.1, "RPBE": 5.5, "optB86b-vdW": 5.7}, "400 °C": {"r²SCAN": 8.7, "PBEsol": 8.4, "RPBE": 8.6, "optB86b-vdW": 8.7}, "800 °C": {"r²SCAN": 10.1, "PBEsol": 9.9, "RPBE": 10.0, "optB86b-vdW": 10.1}}}, "the lowest form, in r²SCAN": {"form": "The guest lies off the sites, 1.31 Å from the nearest. Empty or shared site: Ti (1.3 Å from the guest). An atom of Ti (2.1 Å from the guest) lies off the sites, 1.91 Å from an atom of N.", "guest's nearest atoms' distances, Å": {"N": [2.0, 2.0, 2.0, 2.39], "Ti": [2.08, 2.36, 2.36, 2.36]}, "guest's Bader charge, e": 0.04, "guest's Bader volume, Å³": 12.4, "guest's moment, μB": 0.0, "relaxation volume, Å³": 24.8, "atoms around the guest (x y z from it, Å)": "N 0.84 0.84 -1.60; N -1.60 0.84 0.84; N 0.84 -1.60 0.84; Ti 1.20 1.20 1.20; Ti -1.55 -1.55 0.88; Ti 0.88 -1.54 -1.55; Ti -1.54 0.88 -1.55; N -1.38 -1.38 -1.38; N 0.79 0.79 3.02; N 3.02 0.79 0.79; N 0.79 3.02 0.79; Ti 0.77 -1.40 2.89; Ti -1.40 0.77 2.89; Ti 2.89 -1.40 0.77; Ti 2.89 0.77 -1.40; Ti -1.40 2.89 0.77; Ti 0.77 2.89 -1.40; N -1.36 -1.36 2.89; N 2.89 -1.36 -1.36; N -1.36 2.89 -1.36"}, "the highest saddle, in r²SCAN": {"on a hop in which": "the guest moves 1.81 Å", "guest's nearest atoms' distances, Å": {"N": [1.92, 1.92], "Ti": [2.06, 2.16]}, "guest's Bader charge, e": -0.13, "guest's Bader volume, Å³": 12.7, "guest's moment, μB": 0.0, "relaxation volume, Å³": 24.6, "atoms around the guest (x y z from it, Å)": "N -1.44 -1.27 -0.01; N 1.27 1.44 0.01; Ti 1.46 -1.46 0.00; Ti -1.52 1.53 0.00; N 1.07 -1.07 -2.12; N 1.07 -1.07 2.12; Ti -1.15 -1.02 -2.11; Ti -1.15 -1.01 2.11; Ti 1.01 1.15 -2.11; Ti 1.02 1.16 2.11; N -1.19 1.19 -2.11; N -1.19 1.19 2.12; Ti -1.19 -3.21 0.00; Ti 3.21 1.19 0.00; N 0.99 -3.30 0.00; N 3.30 -0.99 0.00"}, "path": {"about": "Energies here are r²SCAN's with the quicker settings, over form A, which is the lowest with the final ones. These hops can be repeated without end, and each round advances the guest by 2.99 Å along [1 0 -1] on average.", "forms": {"A": {"energy, eV": 0.0, "form": "The guest lies off the sites, 1.31 Å from the nearest. Empty or shared site: Ti (1.3 Å from the guest). An atom of Ti (2.1 Å from the guest) lies off the sites, 1.91 Å from an atom of N."}, "B": {"energy, eV": 0.02, "form": "The guest lies off the sites, 1.57 Å from the nearest."}}, "hops": [{"from": "A", "to": "B", "in which": "the guest moves 1.81 Å", "top, eV": 0.46}, {"from": "B", "to": "A", "in which": "the guest moves 1.81 Å", "top, eV": 0.46}]}, "run_times": ["r²SCAN relaxation of the perfect supercell, in our DFT code (128 atoms): 56 s on 16 vCPUs (AMD EPYC).", "r²SCAN single points at the full cutoff, on the fine mesh with a search for lower electronic states, and on the coarse mesh, in our DFT code (128 atoms): 344 s on 32 vCPUs (AMD EPYC).", "single points in PBEsol, RPBE, optB86b-vdW, in our DFT code (128 atoms): 128 s on 8 vCPUs (AMD EPYC).", "relaxations of a reference crystal or molecule in each functional, in our DFT code, 8 runs (1 to 2 atoms): 6 to 13 s each on 8 vCPUs (AMD EPYC).", "a search for forms and paths with the learned potential PET-OMat-S 1.0, which only proposes structures (129 atoms): 646 s on 8 vCPUs (AMD EPYC).", "a stretch of the search for the lowest path, which is many r²SCAN relaxations and elastic bands, in our DFT code (129 atoms): 193 s on one H100.", "r²SCAN single points at the full cutoff, on the fine mesh with a search for lower electronic states, and on the coarse mesh, in our DFT code, 3 runs (129 atoms): 35 to 38 s each on one H100.", "single points in PBEsol, RPBE, optB86b-vdW, in our DFT code (129 atoms): 20 s on one H100."]}